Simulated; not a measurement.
{"formula": "Sc2Pt2In", "space_group": "Immm", "property": "orbital make-up of the electronic states", "method": {"name": "r²SCAN, with Löwdin's projections of the states", "program": "our DFT code", "known_error": "In our tests on 61 crystals, our DFT code and VASP agreed within 0.05 eV on a centre and 1 point on a share nine times in ten, but another choice of orbitals often changes a share by 10 to 60% of itself, and typically moves a centre by 0.1 eV, or by 0.3 for an early metal's d and 0.7 for a metal's p."}, "notes": ["Our DFT code projects the states on free atoms' orbitals, made orthogonal by Löwdin's method, and our own script averages over energy, so counts and shares are approximate.", "A shell's centre is the mean energy of the middle 80% of its filled states, over all its element's atoms, and its marks are the means around their 10% and 90% points. Its count includes its share of the bonds, so a formally empty shell has one too.", "Energies are from the Fermi level, and states are counted down to −12 eV, or −17 for Sc 3d, In 5s and In 5p. A shell may have gaps between its marks, so its centre is a mean and needn't be a level. Weight in a distant band can pull a mark far out, and the centre too.", "Densities of states are of both spins, and are converged to about 5%, except beside narrow peaks and in dips. Those at the Fermi level are averaged over about 0.1 eV, so beside a steep edge they take in its tail.", "The rest of the states lies in shells that aren't named, such as most elements' outer s, or in no orbital, as between the atoms. Most metals' empty p shells aren't projected on, so their neighbours' counts and shares take in part of that weight.", "The d shell of Sc is wide enough to take in part of the neighbours' states, so its weight in the filled states and at the Fermi level can be too high.", "These states are calculated without spin–orbit coupling, which would split In 5p and Pt 5d."], "caution": "The crystal's structure or ground state is in some doubt; see the notes after the results.", "structure": {"cell": {"a": 4.514, "b": 5.64, "c": 7.583}, "sites": [["Sc", "4i", 0, 0, 0.3012], ["Pt", "4g", 0, 0.2701, 0], ["In", "2b", 0, 0.5, 0.5]], "relaxed_in": "r²SCAN", "starting_structure": "a guess, made by putting other elements into a known structure and scaling its cell"}, "values": {"filled_shells": {"Sc 3d": {"electrons_per_atom": 1.8, "centre_eV": -2.49, "lower_mark_eV": -5.4, "upper_mark_eV": -0.3}, "Pt 5d": {"electrons_per_atom": 9.0, "centre_eV": -3.93, "lower_mark_eV": -5.3, "upper_mark_eV": -2.4}, "In 5s": {"electrons_per_atom": 1.2, "centre_eV": -6.52, "lower_mark_eV": -8.4, "upper_mark_eV": -2.0}, "In 5p": {"electrons_per_atom": 2.6, "centre_eV": -3.13, "lower_mark_eV": -6.1, "upper_mark_eV": -0.5}}, "states_at_the_fermi_level_per_eV_per_atom": 0.46, "mean_states_per_eV_per_atom_in_ranges_from_the_fermi_level": {"−1.5 to 0 eV": 0.47, "−0.3 to 0 eV": 0.49, "0 to 0.3 eV": 0.41, "0 to 1.5 eV": 0.88}, "shares_at_the_fermi_level_percent": {"Sc 3d": 55, "In 5p": 18, "Pt 5d": 11, "In 5s": 1, "the rest": 14}, "states_at_the_fermi_level_per_eV_per_atom_of_its_element": {"Sc 3d": 0.63, "Pt 5d": 0.13, "In 5s": 0.022, "In 5p": 0.42}}, "ground_state": {"method": "r²SCAN", "program": "our DFT code", "energy_above_hull_meV_per_atom": 77, "magnetic_order": "none"}, "notes_on_the_results": {"notes": ["Within 1.5 eV of the Fermi level the density of states, per eV and atom and averaged over about 0.1 eV, is highest (1.28) at +1.20 eV. Within 1.5 eV of the Fermi level it is lowest (0.40) at +0.20 eV.", "The remaining notes are on the crystal's structure and ground state.", "Another structure of this formula, one built by analogy with a form of Sc₂Ni₂In, in space group P4/mbm, lies 76 meV per atom below the crystal."]}, "run_times": {"this_property": ["Our DFT code, r²SCAN single point with density of states (5 atoms, 10×10×10 k-mesh, 19×19×19 k-mesh for the density of states): 21 s on 16 vCPUs (AMD EPYC)."]}}